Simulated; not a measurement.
{"series": "Thermal ALD on CoSi(100) from Co(Me-amd)2", "what_changes": "the co-reactant", "about": "These values are gathered from the members' own records, and the series may have further members that aren't given here. A pair of members is compared in the methods that have both. The methods disagree on it if two put it in opposite orders, each by more than any stated margin, and it's otherwise too close to tell if one is within that margin. Signs are counted likewise. A percentage is null where the mean size is within the margin. Agreement between methods doesn't show that they're right.", "quantities": [{"quantity": "the lowest temperature at which the film grows, limited or not, in K", "methods_and_checks": ["Our own mean-field simulations of thermal ALD on one face of the film, every 25 °C from 50 to 650 °C, with rate constants from plane-wave DFT: rev-vdW-DF2's structures and vibrations, and each functional's single points. Doses are 10 Pa of the precursor for 2 s and 100 Pa of each co-reactant for 10 s. optB88-vdW is close kin to rev-vdW-DF2, and RPBE has no dispersion, which can give a molecule a false barrier to landing. The model has only the film's own surface and buries free carbon only where a quantity says so, so it can miss the decomposition that ends a real window. It assumes that by-products never return, so that an uphill cycle can run, that a dose of Si or B limits itself, and that just one layer of a compound film can react in a cycle, and mixes freely. It also assumes that H and a co-reactant's own species don't crowd the precursor's, though in DFT's layers they do. Many windows rest on that, so a note gives rev-vdW-DF2's value with shared crowding where it differs. Each cycle has its own list of steps, whose choice can change a carbon-bearing precursor's growth hundreds of times, and decide whether there is any. A full layer can jam, since a step's products need their whole size in it, which can give a false lack of growth. Growth can be very sensitive to those sizes: making one residue 7% smaller cut one cycle's a hundredfold, and giving fragments that differ only in H their own sizes, in place of one, moved some onsets by over 200 K, in several functionals alike. Growth counts as the film's where it's near its composition, the precursor doesn't go on depositing with its residues, and no one foreign solid stays favoured, with over one atom a nm² of its foreign elements on the face, through all the doses (in unlimited growth, the precursor's) of the last cycle, or of most of the last ones where they swing. One usually is after some dose, so a real film may be impure. Growth doesn't count as self-limited where a longer dose of the precursor, or of a co-reactant with Al or Zn, was found to raise the deposit steeply, to several layers. All four functionals put every checked deposition from a halide, a carbonyl or RuO4 too far uphill, by about half of its enthalpy's mean size, so a lack of growth, or etching, may be false even where they agree. This model missed our pass mark against published processes (70% of each outcome right, and temperatures within 50 K, better than guessing their median and 75% in order). So did an earlier version, whose cases guided its changes. It ran at its own doses, on flat faces, and is fitted to no case, but wasn't built blind to any. Growth counted, self-limited or not, at any temperature that the paper tried, unless one foreign solid stayed favoured. The figures are rev-vdW-DF2's. Its new cases are too few for a pass. Of 6 processes that grew the metal, it grew it in 3, but all of those are just old cases with one more dose. In 6 that grew an oxide or a nitride, it grew no metal, but nothing else either. For 7 precursors, its temperatures of decomposition were a mean 219 K from the published ones (42% of the absolute temperature; +162 K with its sign), or 120 K (23%; +40 K) if their carbon can become graphite, against 85 K for guessing their median. Many of the published ones are only upper bounds, and one is disputed. On the old cases, which are no test of the changes, it grew the metal in 19 of the 24 that did (RPBE in 4, and rev-vdW-DF2 in 2 if every adsorbate crowds every other), and wrongly in 3 of the 11 that didn't. It was off by 78 K (16%; +58 K) in 18 lowest reported temperatures of growth, against 47 K for guessing, and by 267 K (50%; +255 K) in 8 of decomposition, or 126 K (24%; +37 K) with graphite, against 86 K. Temperatures outside 50 to 650 °C count as those ends, and without graphite 9 of the 15 precursors didn't decompose below 650 °C. Most of the processes that grew the metal burn the ligands of Ru, Rh or Ir, and none confirms the model's growth from a chloride, or of a silicide or an aluminide. The model also missed our pass mark on published processes for Co, Cu, Ni, Pt, W and four nitrides, with no silicide or aluminide among them. They were listed beforehand, but the model was then changed after runs on closely related cycles, and a few weren't calculated. In rev-vdW-DF2 it grew the metal in 13 of 15 that did (7 if every adsorbate crowds every other, and 4 in RPBE), though two of those were only a Cu precursor's own decomposition. The count stayed at 13 until more of nitrogen's steps were added, which made it 14, but that came after these results had been seen, so the gain is no test. It grew the metal in just 2 of 12 more that had been set aside as poorer tests. It grew a conducting nitride in 2 of 10 that did, and only from 450 °C. Of 28 that gave an oxide, another nitride or nothing, it wrongly grew the conductor in 11 (4 with that crowding), and nothing in 14. With O₂ or O₃ as the only co-reactant, all 12 processes of Co, Cu, Ni and W really gave oxides, but it gave the metal in 7. It was off by a mean 122 K (23% of the absolute temperature; +89 K with its sign) in 11 lowest reported temperatures of growth, most of all on the nitrides, against 79 K for guessing their median. In 11 temperatures of decomposition, many only bounds and none on Cu or Ni, it was off by 264 K (51%; +264 K), or 135 K (26%; +84 K) with graphite, against 66 K. Those figures count as 650 °C the 2 that didn't grow below that, and the 7 that didn't decompose (1 with graphite)."], "members": [{"member": "Si2Cl6 and then H2", "note": "None up to 923 K in rev-vdW-DF2, r²SCAN+rVV10, optB88-vdW and RPBE. Any metal from the precursor by itself grows at this compound face's rates, though it would soon cover the face, so such growth may be false. As the precursor lands, a ligand already lets go of much of its hold on the metal, so its binding includes that, and its first barriers aren't those of the whole molecule. Whether a search finds such a form is partly chance, and can make similar precursors' binding differ by over 2 eV. The precursor's carbon has no sink in the model's main runs, so any that stays shuts the face, and limits the growth by assumption. A lack of deposition by the precursor alone, or a window's upper end, is therefore no sign that it's stable. In the other limit, if its carbon can also become graphite with no barrier, which may be too easy, the precursor alone first goes on depositing at 50 °C in rev-vdW-DF2. Only bare C atoms and chains become graphite, so any other fragments can jam the face, and delay that by over 100 K. Each functional takes free Co(Me-amd)2 at its own lowest spin, with 1 unpaired electron in rev-vdW-DF2, but 3 in r²SCAN+rVV10. On the face they all began from rev-vdW-DF2's spin, so one that favours another may bind it too weakly, by up to several tenths of an eV."}, {"member": "Si2H6", "note": "None up to 923 K in rev-vdW-DF2, r²SCAN+rVV10, optB88-vdW and RPBE. Any metal from the precursor by itself grows at this compound face's rates, though it would soon cover the face, so such growth may be false. As the precursor lands, a ligand already lets go of much of its hold on the metal, so its binding includes that, and its first barriers aren't those of the whole molecule. Whether a search finds such a form is partly chance, and can make similar precursors' binding differ by over 2 eV. The precursor's carbon has no sink in the model's main runs, so any that stays shuts the face, and limits the growth by assumption. A lack of deposition by the precursor alone, or a window's upper end, is therefore no sign that it's stable. In the other limit, if its carbon can also become graphite with no barrier, which may be too easy, the precursor alone first goes on depositing at 50 °C in rev-vdW-DF2. Only bare C atoms and chains become graphite, so any other fragments can jam the face, and delay that by over 100 K. Each functional takes free Co(Me-amd)2 at its own lowest spin, with 1 unpaired electron in rev-vdW-DF2, but 3 in r²SCAN+rVV10. On the face they all began from rev-vdW-DF2's spin, so one that favours another may bind it too weakly, by up to several tenths of an eV. In rev-vdW-DF2 at 150 to 200 °C a dose converts or removes nearly all of the main solid in the one layer within reach, so with a deeper reach it might go on."}, {"member": "Si3H8", "note": "None up to 923 K in rev-vdW-DF2, r²SCAN+rVV10, optB88-vdW and RPBE. Any metal from the precursor by itself grows at this compound face's rates, though it would soon cover the face, so such growth may be false. As the precursor lands, a ligand already lets go of much of its hold on the metal, so its binding includes that, and its first barriers aren't those of the whole molecule. Whether a search finds such a form is partly chance, and can make similar precursors' binding differ by over 2 eV. The precursor's carbon has no sink in the model's main runs, so any that stays shuts the face, and limits the growth by assumption. A lack of deposition by the precursor alone, or a window's upper end, is therefore no sign that it's stable. In the other limit, if its carbon can also become graphite with no barrier, which may be too easy, the precursor alone first goes on depositing at 50 °C in rev-vdW-DF2. Only bare C atoms and chains become graphite, so any other fragments can jam the face, and delay that by over 100 K. Each functional takes free Co(Me-amd)2 at its own lowest spin, with 1 unpaired electron in rev-vdW-DF2, but 3 in r²SCAN+rVV10. On the face they all began from rev-vdW-DF2's spin, so one that favours another may bind it too weakly, by up to several tenths of an eV. In rev-vdW-DF2 at 150 to 200 °C a dose converts or removes nearly all of the main solid in the one layer within reach, so with a deeper reach it might go on."}, {"member": "SiCl4 and then H2", "note": "None up to 923 K in rev-vdW-DF2, r²SCAN+rVV10, optB88-vdW and RPBE. Any metal from the precursor by itself grows at this compound face's rates, though it would soon cover the face, so such growth may be false. As the precursor lands, a ligand already lets go of much of its hold on the metal, so its binding includes that, and its first barriers aren't those of the whole molecule. Whether a search finds such a form is partly chance, and can make similar precursors' binding differ by over 2 eV. The precursor's carbon has no sink in the model's main runs, so any that stays shuts the face, and limits the growth by assumption. A lack of deposition by the precursor alone, or a window's upper end, is therefore no sign that it's stable. In the other limit, if its carbon can also become graphite with no barrier, which may be too easy, the precursor alone first goes on depositing at 50 °C in rev-vdW-DF2. Only bare C atoms and chains become graphite, so any other fragments can jam the face, and delay that by over 100 K. Each functional takes free Co(Me-amd)2 at its own lowest spin, with 1 unpaired electron in rev-vdW-DF2, but 3 in r²SCAN+rVV10. On the face they all began from rev-vdW-DF2's spin, so one that favours another may bind it too weakly, by up to several tenths of an eV."}, {"member": "SiH2Cl2", "note": "None up to 923 K in rev-vdW-DF2, r²SCAN+rVV10 and optB88-vdW. The cycles already deposit from 873 K in rev-vdW-DF2 (solid C) and 648 K in RPBE (solid C), and only the favouring of that solid keeps this from counting. How much of it would form wasn't calculated. Any metal from the precursor by itself grows at this compound face's rates, though it would soon cover the face, so such growth may be false. As the precursor lands, a ligand already lets go of much of its hold on the metal, so its binding includes that, and its first barriers aren't those of the whole molecule. Whether a search finds such a form is partly chance, and can make similar precursors' binding differ by over 2 eV. The precursor's carbon has no sink in the model's main runs, so any that stays shuts the face, and limits the growth by assumption. A lack of deposition by the precursor alone, or a window's upper end, is therefore no sign that it's stable. In the other limit, if its carbon can also become graphite with no barrier, which may be too easy, the precursor alone first goes on depositing at 50 °C in rev-vdW-DF2. Only bare C atoms and chains become graphite, so any other fragments can jam the face, and delay that by over 100 K. Each functional takes free Co(Me-amd)2 at its own lowest spin, with 1 unpaired electron in rev-vdW-DF2, but 3 in r²SCAN+rVV10. On the face they all began from rev-vdW-DF2's spin, so one that favours another may bind it too weakly, by up to several tenths of an eV. In rev-vdW-DF2 at 125 to 200 °C a dose converts or removes nearly all of the main solid in the one layer within reach, so with a deeper reach it might go on.", "RPBE": 898.0}, {"member": "SiH2I2", "note": "None up to 923 K in rev-vdW-DF2, r²SCAN+rVV10, optB88-vdW and RPBE. Any metal from the precursor by itself grows at this compound face's rates, though it would soon cover the face, so such growth may be false. As the precursor lands, a ligand already lets go of much of its hold on the metal, so its binding includes that, and its first barriers aren't those of the whole molecule. Whether a search finds such a form is partly chance, and can make similar precursors' binding differ by over 2 eV. The precursor's carbon has no sink in the model's main runs, so any that stays shuts the face, and limits the growth by assumption. A lack of deposition by the precursor alone, or a window's upper end, is therefore no sign that it's stable. In the other limit, if its carbon can also become graphite with no barrier, which may be too easy, the precursor alone first goes on depositing at 50 °C in rev-vdW-DF2. Only bare C atoms and chains become graphite, so any other fragments can jam the face, and delay that by over 100 K. Each functional takes free Co(Me-amd)2 at its own lowest spin, with 1 unpaired electron in rev-vdW-DF2, but 3 in r²SCAN+rVV10. On the face they all began from rev-vdW-DF2's spin, so one that favours another may bind it too weakly, by up to several tenths of an eV. In rev-vdW-DF2 at 125 to 200 °C a dose converts or removes nearly all of the main solid in the one layer within reach, so with a deeper reach it might go on."}, {"member": "SiH3CH3", "note": "None up to 923 K in rev-vdW-DF2, r²SCAN+rVV10, optB88-vdW and RPBE. Any metal from the precursor by itself grows at this compound face's rates, though it would soon cover the face, so such growth may be false. As the precursor lands, a ligand already lets go of much of its hold on the metal, so its binding includes that, and its first barriers aren't those of the whole molecule. Whether a search finds such a form is partly chance, and can make similar precursors' binding differ by over 2 eV. The precursor's carbon has no sink in the model's main runs, so any that stays shuts the face, and limits the growth by assumption. A lack of deposition by the precursor alone, or a window's upper end, is therefore no sign that it's stable. In the other limit, if its carbon can also become graphite with no barrier, which may be too easy, the precursor alone first goes on depositing at 50 °C in rev-vdW-DF2. Only bare C atoms and chains become graphite, so any other fragments can jam the face, and delay that by over 100 K. Each functional takes free Co(Me-amd)2 at its own lowest spin, with 1 unpaired electron in rev-vdW-DF2, but 3 in r²SCAN+rVV10. On the face they all began from rev-vdW-DF2's spin, so one that favours another may bind it too weakly, by up to several tenths of an eV. In rev-vdW-DF2 at 125 to 200 °C a dose converts or removes nearly all of the main solid in the one layer within reach, so with a deeper reach it might go on."}, {"member": "SiH3Cl", "note": "None up to 923 K in rev-vdW-DF2, r²SCAN+rVV10, optB88-vdW and RPBE. The cycles already deposit from 448 K in r²SCAN+rVV10 (solid C), and only the favouring of that solid keeps this from counting. How much of it would form wasn't calculated. Any metal from the precursor by itself grows at this compound face's rates, though it would soon cover the face, so such growth may be false. As the precursor lands, a ligand already lets go of much of its hold on the metal, so its binding includes that, and its first barriers aren't those of the whole molecule. Whether a search finds such a form is partly chance, and can make similar precursors' binding differ by over 2 eV. The precursor's carbon has no sink in the model's main runs, so any that stays shuts the face, and limits the growth by assumption. A lack of deposition by the precursor alone, or a window's upper end, is therefore no sign that it's stable. In the other limit, if its carbon can also become graphite with no barrier, which may be too easy, the precursor alone first goes on depositing at 50 °C in rev-vdW-DF2. Only bare C atoms and chains become graphite, so any other fragments can jam the face, and delay that by over 100 K. CoCl2 leaves as fast as its vapour pressure in the model allows at 175 °C in rev-vdW-DF2; 275 °C in r²SCAN+rVV10; 200 to 225 °C in optB88-vdW. That rate is an upper bound, and the pressure can be several powers of ten off, so any etching, onset or end of growth there is unsure. Each functional takes free Co(Me-amd)2 at its own lowest spin, with 1 unpaired electron in rev-vdW-DF2, but 3 in r²SCAN+rVV10. On the face they all began from rev-vdW-DF2's spin, so one that favours another may bind it too weakly, by up to several tenths of an eV. In rev-vdW-DF2 at 200 °C a dose converts or removes nearly all of the main solid in the one layer within reach, so with a deeper reach it might go on."}, {"member": "SiH3N(CH3)2", "note": "None up to 923 K in rev-vdW-DF2, r²SCAN+rVV10, optB88-vdW and RPBE. Any metal from the precursor by itself grows at this compound face's rates, though it would soon cover the face, so such growth may be false. As the precursor lands, a ligand already lets go of much of its hold on the metal, so its binding includes that, and its first barriers aren't those of the whole molecule. Whether a search finds such a form is partly chance, and can make similar precursors' binding differ by over 2 eV. The precursor's carbon has no sink in the model's main runs, so any that stays shuts the face, and limits the growth by assumption. A lack of deposition by the precursor alone, or a window's upper end, is therefore no sign that it's stable. In the other limit, if its carbon can also become graphite with no barrier, which may be too easy, the precursor alone first goes on depositing at 50 °C in rev-vdW-DF2. Only bare C atoms and chains become graphite, so any other fragments can jam the face, and delay that by over 100 K. Each functional takes free Co(Me-amd)2 at its own lowest spin, with 1 unpaired electron in rev-vdW-DF2, but 3 in r²SCAN+rVV10. On the face they all began from rev-vdW-DF2's spin, so one that favours another may bind it too weakly, by up to several tenths of an eV. At 150 °C in rev-vdW-DF2; 175 °C in r²SCAN+rVV10; 175 to 200 °C in optB88-vdW the cycles don't settle, but swing, and their mean is given. Such swings need the model's uniform layer, and may not be real. In rev-vdW-DF2 at 125 and 175 to 200 °C a dose converts or removes nearly all of the main solid in the one layer within reach, so with a deeper reach it might go on."}, {"member": "SiH4", "note": "None up to 923 K in rev-vdW-DF2, r²SCAN+rVV10, optB88-vdW and RPBE. Any metal from the precursor by itself grows at this compound face's rates, though it would soon cover the face, so such growth may be false. As the precursor lands, a ligand already lets go of much of its hold on the metal, so its binding includes that, and its first barriers aren't those of the whole molecule. Whether a search finds such a form is partly chance, and can make similar precursors' binding differ by over 2 eV. The precursor's carbon has no sink in the model's main runs, so any that stays shuts the face, and limits the growth by assumption. A lack of deposition by the precursor alone, or a window's upper end, is therefore no sign that it's stable. In the other limit, if its carbon can also become graphite with no barrier, which may be too easy, the precursor alone first goes on depositing at 50 °C in rev-vdW-DF2. Only bare C atoms and chains become graphite, so any other fragments can jam the face, and delay that by over 100 K. Each functional takes free Co(Me-amd)2 at its own lowest spin, with 1 unpaired electron in rev-vdW-DF2, but 3 in r²SCAN+rVV10. On the face they all began from rev-vdW-DF2's spin, so one that favours another may bind it too weakly, by up to several tenths of an eV. In rev-vdW-DF2 at 150 to 200 °C a dose converts or removes nearly all of the main solid in the one layer within reach, so with a deeper reach it might go on."}, {"member": "SiH4 and then H2", "note": "None up to 923 K in rev-vdW-DF2, r²SCAN+rVV10, optB88-vdW and RPBE. Any metal from the precursor by itself grows at this compound face's rates, though it would soon cover the face, so such growth may be false. As the precursor lands, a ligand already lets go of much of its hold on the metal, so its binding includes that, and its first barriers aren't those of the whole molecule. Whether a search finds such a form is partly chance, and can make similar precursors' binding differ by over 2 eV. The precursor's carbon has no sink in the model's main runs, so any that stays shuts the face, and limits the growth by assumption. A lack of deposition by the precursor alone, or a window's upper end, is therefore no sign that it's stable. In the other limit, if its carbon can also become graphite with no barrier, which may be too easy, the precursor alone first goes on depositing at 50 °C in rev-vdW-DF2. Only bare C atoms and chains become graphite, so any other fragments can jam the face, and delay that by over 100 K. Each functional takes free Co(Me-amd)2 at its own lowest spin, with 1 unpaired electron in rev-vdW-DF2, but 3 in r²SCAN+rVV10. On the face they all began from rev-vdW-DF2's spin, so one that favours another may bind it too weakly, by up to several tenths of an eV. In rev-vdW-DF2 at 125 to 200 °C a dose converts or removes nearly all of the main solid in the one layer within reach, so with a deeper reach it might go on."}, {"member": "SiHCl3 and then H2", "note": "None up to 923 K in rev-vdW-DF2, r²SCAN+rVV10 and optB88-vdW. The cycles already deposit from 873 K in r²SCAN+rVV10 (solid C) and 873 K in RPBE (solid C), and only the favouring of that solid keeps this from counting. How much of it would form wasn't calculated. Any metal from the precursor by itself grows at this compound face's rates, though it would soon cover the face, so such growth may be false. As the precursor lands, a ligand already lets go of much of its hold on the metal, so its binding includes that, and its first barriers aren't those of the whole molecule. Whether a search finds such a form is partly chance, and can make similar precursors' binding differ by over 2 eV. The precursor's carbon has no sink in the model's main runs, so any that stays shuts the face, and limits the growth by assumption. A lack of deposition by the precursor alone, or a window's upper end, is therefore no sign that it's stable. In the other limit, if its carbon can also become graphite with no barrier, which may be too easy, the precursor alone first goes on depositing at 50 °C in rev-vdW-DF2. Only bare C atoms and chains become graphite, so any other fragments can jam the face, and delay that by over 100 K. Each functional takes free Co(Me-amd)2 at its own lowest spin, with 1 unpaired electron in rev-vdW-DF2, but 3 in r²SCAN+rVV10. On the face they all began from rev-vdW-DF2's spin, so one that favours another may bind it too weakly, by up to several tenths of an eV.", "RPBE": 898.0}]}, {"quantity": "the width of the film's window of self-limited growth up to 400 °C, in K (25 for each temperature in it)", "methods_and_checks": ["Our own mean-field simulations of thermal ALD on one face of the film, every 25 °C from 50 to 650 °C, with rate constants from plane-wave DFT: rev-vdW-DF2's structures and vibrations, and each functional's single points. Doses are 10 Pa of the precursor for 2 s and 100 Pa of each co-reactant for 10 s. optB88-vdW is close kin to rev-vdW-DF2, and RPBE has no dispersion, which can give a molecule a false barrier to landing. The model has only the film's own surface and buries free carbon only where a quantity says so, so it can miss the decomposition that ends a real window. It assumes that by-products never return, so that an uphill cycle can run, that a dose of Si or B limits itself, and that just one layer of a compound film can react in a cycle, and mixes freely. It also assumes that H and a co-reactant's own species don't crowd the precursor's, though in DFT's layers they do. Many windows rest on that, so a note gives rev-vdW-DF2's value with shared crowding where it differs. Each cycle has its own list of steps, whose choice can change a carbon-bearing precursor's growth hundreds of times, and decide whether there is any. A full layer can jam, since a step's products need their whole size in it, which can give a false lack of growth. Growth can be very sensitive to those sizes: making one residue 7% smaller cut one cycle's a hundredfold, and giving fragments that differ only in H their own sizes, in place of one, moved some onsets by over 200 K, in several functionals alike. Growth counts as the film's where it's near its composition, the precursor doesn't go on depositing with its residues, and no one foreign solid stays favoured, with over one atom a nm² of its foreign elements on the face, through all the doses (in unlimited growth, the precursor's) of the last cycle, or of most of the last ones where they swing. One usually is after some dose, so a real film may be impure. Growth doesn't count as self-limited where a longer dose of the precursor, or of a co-reactant with Al or Zn, was found to raise the deposit steeply, to several layers. All four functionals put every checked deposition from a halide, a carbonyl or RuO4 too far uphill, by about half of its enthalpy's mean size, so a lack of growth, or etching, may be false even where they agree. This model missed our pass mark against published processes (70% of each outcome right, and temperatures within 50 K, better than guessing their median and 75% in order). So did an earlier version, whose cases guided its changes. It ran at its own doses, on flat faces, and is fitted to no case, but wasn't built blind to any. Growth counted, self-limited or not, at any temperature that the paper tried, unless one foreign solid stayed favoured. The figures are rev-vdW-DF2's. Its new cases are too few for a pass. Of 6 processes that grew the metal, it grew it in 3, but all of those are just old cases with one more dose. In 6 that grew an oxide or a nitride, it grew no metal, but nothing else either. For 7 precursors, its temperatures of decomposition were a mean 219 K from the published ones (42% of the absolute temperature; +162 K with its sign), or 120 K (23%; +40 K) if their carbon can become graphite, against 85 K for guessing their median. Many of the published ones are only upper bounds, and one is disputed. On the old cases, which are no test of the changes, it grew the metal in 19 of the 24 that did (RPBE in 4, and rev-vdW-DF2 in 2 if every adsorbate crowds every other), and wrongly in 3 of the 11 that didn't. It was off by 78 K (16%; +58 K) in 18 lowest reported temperatures of growth, against 47 K for guessing, and by 267 K (50%; +255 K) in 8 of decomposition, or 126 K (24%; +37 K) with graphite, against 86 K. Temperatures outside 50 to 650 °C count as those ends, and without graphite 9 of the 15 precursors didn't decompose below 650 °C. Most of the processes that grew the metal burn the ligands of Ru, Rh or Ir, and none confirms the model's growth from a chloride, or of a silicide or an aluminide. The model also missed our pass mark on published processes for Co, Cu, Ni, Pt, W and four nitrides, with no silicide or aluminide among them. They were listed beforehand, but the model was then changed after runs on closely related cycles, and a few weren't calculated. In rev-vdW-DF2 it grew the metal in 13 of 15 that did (7 if every adsorbate crowds every other, and 4 in RPBE), though two of those were only a Cu precursor's own decomposition. The count stayed at 13 until more of nitrogen's steps were added, which made it 14, but that came after these results had been seen, so the gain is no test. It grew the metal in just 2 of 12 more that had been set aside as poorer tests. It grew a conducting nitride in 2 of 10 that did, and only from 450 °C. Of 28 that gave an oxide, another nitride or nothing, it wrongly grew the conductor in 11 (4 with that crowding), and nothing in 14. With O₂ or O₃ as the only co-reactant, all 12 processes of Co, Cu, Ni and W really gave oxides, but it gave the metal in 7. It was off by a mean 122 K (23% of the absolute temperature; +89 K with its sign) in 11 lowest reported temperatures of growth, most of all on the nitrides, against 79 K for guessing their median. In 11 temperatures of decomposition, many only bounds and none on Cu or Ni, it was off by 264 K (51%; +264 K), or 135 K (26%; +84 K) with graphite, against 66 K. Those figures count as 650 °C the 2 that didn't grow below that, and the 7 that didn't decompose (1 with graphite)."], "members": [{"member": "Si2Cl6 and then H2", "note": "Any metal from the precursor by itself grows at this compound face's rates, though it would soon cover the face, so such growth may be false. As the precursor lands, a ligand already lets go of much of its hold on the metal, so its binding includes that, and its first barriers aren't those of the whole molecule. Whether a search finds such a form is partly chance, and can make similar precursors' binding differ by over 2 eV. The precursor's carbon has no sink in the model's main runs, so any that stays shuts the face, and limits the growth by assumption. A lack of deposition by the precursor alone, or a window's upper end, is therefore no sign that it's stable. In the other limit, if its carbon can also become graphite with no barrier, which may be too easy, the precursor alone first goes on depositing at 50 °C in rev-vdW-DF2. Only bare C atoms and chains become graphite, so any other fragments can jam the face, and delay that by over 100 K. Each functional takes free Co(Me-amd)2 at its own lowest spin, with 1 unpaired electron in rev-vdW-DF2, but 3 in r²SCAN+rVV10. On the face they all began from rev-vdW-DF2's spin, so one that favours another may bind it too weakly, by up to several tenths of an eV.", "rev-vdW-DF2": 0.0, "r²SCAN+rVV10": 0.0, "optB88-vdW": 0.0, "RPBE": 0.0}, {"member": "Si2H6", "note": "Any metal from the precursor by itself grows at this compound face's rates, though it would soon cover the face, so such growth may be false. As the precursor lands, a ligand already lets go of much of its hold on the metal, so its binding includes that, and its first barriers aren't those of the whole molecule. Whether a search finds such a form is partly chance, and can make similar precursors' binding differ by over 2 eV. The precursor's carbon has no sink in the model's main runs, so any that stays shuts the face, and limits the growth by assumption. A lack of deposition by the precursor alone, or a window's upper end, is therefore no sign that it's stable. In the other limit, if its carbon can also become graphite with no barrier, which may be too easy, the precursor alone first goes on depositing at 50 °C in rev-vdW-DF2. Only bare C atoms and chains become graphite, so any other fragments can jam the face, and delay that by over 100 K. Each functional takes free Co(Me-amd)2 at its own lowest spin, with 1 unpaired electron in rev-vdW-DF2, but 3 in r²SCAN+rVV10. On the face they all began from rev-vdW-DF2's spin, so one that favours another may bind it too weakly, by up to several tenths of an eV. In rev-vdW-DF2 at 150 to 200 °C a dose converts or removes nearly all of the main solid in the one layer within reach, so with a deeper reach it might go on.", "rev-vdW-DF2": 0.0, "r²SCAN+rVV10": 0.0, "optB88-vdW": 0.0, "RPBE": 0.0}, {"member": "Si3H8", "note": "Any metal from the precursor by itself grows at this compound face's rates, though it would soon cover the face, so such growth may be false. As the precursor lands, a ligand already lets go of much of its hold on the metal, so its binding includes that, and its first barriers aren't those of the whole molecule. Whether a search finds such a form is partly chance, and can make similar precursors' binding differ by over 2 eV. The precursor's carbon has no sink in the model's main runs, so any that stays shuts the face, and limits the growth by assumption. A lack of deposition by the precursor alone, or a window's upper end, is therefore no sign that it's stable. In the other limit, if its carbon can also become graphite with no barrier, which may be too easy, the precursor alone first goes on depositing at 50 °C in rev-vdW-DF2. Only bare C atoms and chains become graphite, so any other fragments can jam the face, and delay that by over 100 K. Each functional takes free Co(Me-amd)2 at its own lowest spin, with 1 unpaired electron in rev-vdW-DF2, but 3 in r²SCAN+rVV10. On the face they all began from rev-vdW-DF2's spin, so one that favours another may bind it too weakly, by up to several tenths of an eV. In rev-vdW-DF2 at 150 to 200 °C a dose converts or removes nearly all of the main solid in the one layer within reach, so with a deeper reach it might go on.", "rev-vdW-DF2": 0.0, "r²SCAN+rVV10": 0.0, "optB88-vdW": 0.0, "RPBE": 0.0}, {"member": "SiCl4 and then H2", "note": "Any metal from the precursor by itself grows at this compound face's rates, though it would soon cover the face, so such growth may be false. As the precursor lands, a ligand already lets go of much of its hold on the metal, so its binding includes that, and its first barriers aren't those of the whole molecule. Whether a search finds such a form is partly chance, and can make similar precursors' binding differ by over 2 eV. The precursor's carbon has no sink in the model's main runs, so any that stays shuts the face, and limits the growth by assumption. A lack of deposition by the precursor alone, or a window's upper end, is therefore no sign that it's stable. In the other limit, if its carbon can also become graphite with no barrier, which may be too easy, the precursor alone first goes on depositing at 50 °C in rev-vdW-DF2. Only bare C atoms and chains become graphite, so any other fragments can jam the face, and delay that by over 100 K. Each functional takes free Co(Me-amd)2 at its own lowest spin, with 1 unpaired electron in rev-vdW-DF2, but 3 in r²SCAN+rVV10. On the face they all began from rev-vdW-DF2's spin, so one that favours another may bind it too weakly, by up to several tenths of an eV.", "rev-vdW-DF2": 0.0, "r²SCAN+rVV10": 0.0, "optB88-vdW": 0.0, "RPBE": 0.0}, {"member": "SiH2Cl2", "note": "Any metal from the precursor by itself grows at this compound face's rates, though it would soon cover the face, so such growth may be false. As the precursor lands, a ligand already lets go of much of its hold on the metal, so its binding includes that, and its first barriers aren't those of the whole molecule. Whether a search finds such a form is partly chance, and can make similar precursors' binding differ by over 2 eV. The precursor's carbon has no sink in the model's main runs, so any that stays shuts the face, and limits the growth by assumption. A lack of deposition by the precursor alone, or a window's upper end, is therefore no sign that it's stable. In the other limit, if its carbon can also become graphite with no barrier, which may be too easy, the precursor alone first goes on depositing at 50 °C in rev-vdW-DF2. Only bare C atoms and chains become graphite, so any other fragments can jam the face, and delay that by over 100 K. Each functional takes free Co(Me-amd)2 at its own lowest spin, with 1 unpaired electron in rev-vdW-DF2, but 3 in r²SCAN+rVV10. On the face they all began from rev-vdW-DF2's spin, so one that favours another may bind it too weakly, by up to several tenths of an eV. In rev-vdW-DF2 at 125 to 200 °C a dose converts or removes nearly all of the main solid in the one layer within reach, so with a deeper reach it might go on.", "rev-vdW-DF2": 0.0, "r²SCAN+rVV10": 0.0, "optB88-vdW": 0.0, "RPBE": 0.0}, {"member": "SiH2I2", "note": "Any metal from the precursor by itself grows at this compound face's rates, though it would soon cover the face, so such growth may be false. As the precursor lands, a ligand already lets go of much of its hold on the metal, so its binding includes that, and its first barriers aren't those of the whole molecule. Whether a search finds such a form is partly chance, and can make similar precursors' binding differ by over 2 eV. The precursor's carbon has no sink in the model's main runs, so any that stays shuts the face, and limits the growth by assumption. A lack of deposition by the precursor alone, or a window's upper end, is therefore no sign that it's stable. In the other limit, if its carbon can also become graphite with no barrier, which may be too easy, the precursor alone first goes on depositing at 50 °C in rev-vdW-DF2. Only bare C atoms and chains become graphite, so any other fragments can jam the face, and delay that by over 100 K. Each functional takes free Co(Me-amd)2 at its own lowest spin, with 1 unpaired electron in rev-vdW-DF2, but 3 in r²SCAN+rVV10. On the face they all began from rev-vdW-DF2's spin, so one that favours another may bind it too weakly, by up to several tenths of an eV. In rev-vdW-DF2 at 125 to 200 °C a dose converts or removes nearly all of the main solid in the one layer within reach, so with a deeper reach it might go on.", "rev-vdW-DF2": 0.0, "r²SCAN+rVV10": 0.0, "optB88-vdW": 0.0, "RPBE": 0.0}, {"member": "SiH3CH3", "note": "Any metal from the precursor by itself grows at this compound face's rates, though it would soon cover the face, so such growth may be false. As the precursor lands, a ligand already lets go of much of its hold on the metal, so its binding includes that, and its first barriers aren't those of the whole molecule. Whether a search finds such a form is partly chance, and can make similar precursors' binding differ by over 2 eV. The precursor's carbon has no sink in the model's main runs, so any that stays shuts the face, and limits the growth by assumption. A lack of deposition by the precursor alone, or a window's upper end, is therefore no sign that it's stable. In the other limit, if its carbon can also become graphite with no barrier, which may be too easy, the precursor alone first goes on depositing at 50 °C in rev-vdW-DF2. Only bare C atoms and chains become graphite, so any other fragments can jam the face, and delay that by over 100 K. Each functional takes free Co(Me-amd)2 at its own lowest spin, with 1 unpaired electron in rev-vdW-DF2, but 3 in r²SCAN+rVV10. On the face they all began from rev-vdW-DF2's spin, so one that favours another may bind it too weakly, by up to several tenths of an eV. In rev-vdW-DF2 at 125 to 200 °C a dose converts or removes nearly all of the main solid in the one layer within reach, so with a deeper reach it might go on.", "rev-vdW-DF2": 0.0, "r²SCAN+rVV10": 0.0, "optB88-vdW": 0.0, "RPBE": 0.0}, {"member": "SiH3Cl", "note": "Any metal from the precursor by itself grows at this compound face's rates, though it would soon cover the face, so such growth may be false. As the precursor lands, a ligand already lets go of much of its hold on the metal, so its binding includes that, and its first barriers aren't those of the whole molecule. Whether a search finds such a form is partly chance, and can make similar precursors' binding differ by over 2 eV. The precursor's carbon has no sink in the model's main runs, so any that stays shuts the face, and limits the growth by assumption. A lack of deposition by the precursor alone, or a window's upper end, is therefore no sign that it's stable. In the other limit, if its carbon can also become graphite with no barrier, which may be too easy, the precursor alone first goes on depositing at 50 °C in rev-vdW-DF2. Only bare C atoms and chains become graphite, so any other fragments can jam the face, and delay that by over 100 K. CoCl2 leaves as fast as its vapour pressure in the model allows at 175 °C in rev-vdW-DF2; 275 °C in r²SCAN+rVV10; 200 to 225 °C in optB88-vdW. That rate is an upper bound, and the pressure can be several powers of ten off, so any etching, onset or end of growth there is unsure. Each functional takes free Co(Me-amd)2 at its own lowest spin, with 1 unpaired electron in rev-vdW-DF2, but 3 in r²SCAN+rVV10. On the face they all began from rev-vdW-DF2's spin, so one that favours another may bind it too weakly, by up to several tenths of an eV. In rev-vdW-DF2 at 200 °C a dose converts or removes nearly all of the main solid in the one layer within reach, so with a deeper reach it might go on.", "rev-vdW-DF2": 0.0, "r²SCAN+rVV10": 0.0, "optB88-vdW": 0.0, "RPBE": 0.0}, {"member": "SiH3N(CH3)2", "note": "Any metal from the precursor by itself grows at this compound face's rates, though it would soon cover the face, so such growth may be false. As the precursor lands, a ligand already lets go of much of its hold on the metal, so its binding includes that, and its first barriers aren't those of the whole molecule. Whether a search finds such a form is partly chance, and can make similar precursors' binding differ by over 2 eV. The precursor's carbon has no sink in the model's main runs, so any that stays shuts the face, and limits the growth by assumption. A lack of deposition by the precursor alone, or a window's upper end, is therefore no sign that it's stable. In the other limit, if its carbon can also become graphite with no barrier, which may be too easy, the precursor alone first goes on depositing at 50 °C in rev-vdW-DF2. Only bare C atoms and chains become graphite, so any other fragments can jam the face, and delay that by over 100 K. Each functional takes free Co(Me-amd)2 at its own lowest spin, with 1 unpaired electron in rev-vdW-DF2, but 3 in r²SCAN+rVV10. On the face they all began from rev-vdW-DF2's spin, so one that favours another may bind it too weakly, by up to several tenths of an eV. At 150 °C in rev-vdW-DF2; 175 °C in r²SCAN+rVV10; 175 to 200 °C in optB88-vdW the cycles don't settle, but swing, and their mean is given. Such swings need the model's uniform layer, and may not be real. In rev-vdW-DF2 at 125 and 175 to 200 °C a dose converts or removes nearly all of the main solid in the one layer within reach, so with a deeper reach it might go on.", "rev-vdW-DF2": 0.0, "r²SCAN+rVV10": 0.0, "optB88-vdW": 0.0, "RPBE": 0.0}, {"member": "SiH4", "note": "Any metal from the precursor by itself grows at this compound face's rates, though it would soon cover the face, so such growth may be false. As the precursor lands, a ligand already lets go of much of its hold on the metal, so its binding includes that, and its first barriers aren't those of the whole molecule. Whether a search finds such a form is partly chance, and can make similar precursors' binding differ by over 2 eV. The precursor's carbon has no sink in the model's main runs, so any that stays shuts the face, and limits the growth by assumption. A lack of deposition by the precursor alone, or a window's upper end, is therefore no sign that it's stable. In the other limit, if its carbon can also become graphite with no barrier, which may be too easy, the precursor alone first goes on depositing at 50 °C in rev-vdW-DF2. Only bare C atoms and chains become graphite, so any other fragments can jam the face, and delay that by over 100 K. Each functional takes free Co(Me-amd)2 at its own lowest spin, with 1 unpaired electron in rev-vdW-DF2, but 3 in r²SCAN+rVV10. On the face they all began from rev-vdW-DF2's spin, so one that favours another may bind it too weakly, by up to several tenths of an eV. In rev-vdW-DF2 at 150 to 200 °C a dose converts or removes nearly all of the main solid in the one layer within reach, so with a deeper reach it might go on.", "rev-vdW-DF2": 0.0, "r²SCAN+rVV10": 0.0, "optB88-vdW": 0.0, "RPBE": 0.0}, {"member": "SiH4 and then H2", "note": "Any metal from the precursor by itself grows at this compound face's rates, though it would soon cover the face, so such growth may be false. As the precursor lands, a ligand already lets go of much of its hold on the metal, so its binding includes that, and its first barriers aren't those of the whole molecule. Whether a search finds such a form is partly chance, and can make similar precursors' binding differ by over 2 eV. The precursor's carbon has no sink in the model's main runs, so any that stays shuts the face, and limits the growth by assumption. A lack of deposition by the precursor alone, or a window's upper end, is therefore no sign that it's stable. In the other limit, if its carbon can also become graphite with no barrier, which may be too easy, the precursor alone first goes on depositing at 50 °C in rev-vdW-DF2. Only bare C atoms and chains become graphite, so any other fragments can jam the face, and delay that by over 100 K. Each functional takes free Co(Me-amd)2 at its own lowest spin, with 1 unpaired electron in rev-vdW-DF2, but 3 in r²SCAN+rVV10. On the face they all began from rev-vdW-DF2's spin, so one that favours another may bind it too weakly, by up to several tenths of an eV. In rev-vdW-DF2 at 125 to 200 °C a dose converts or removes nearly all of the main solid in the one layer within reach, so with a deeper reach it might go on.", "rev-vdW-DF2": 0.0, "r²SCAN+rVV10": 0.0, "optB88-vdW": 0.0, "RPBE": 0.0}, {"member": "SiHCl3 and then H2", "note": "Any metal from the precursor by itself grows at this compound face's rates, though it would soon cover the face, so such growth may be false. As the precursor lands, a ligand already lets go of much of its hold on the metal, so its binding includes that, and its first barriers aren't those of the whole molecule. Whether a search finds such a form is partly chance, and can make similar precursors' binding differ by over 2 eV. The precursor's carbon has no sink in the model's main runs, so any that stays shuts the face, and limits the growth by assumption. A lack of deposition by the precursor alone, or a window's upper end, is therefore no sign that it's stable. In the other limit, if its carbon can also become graphite with no barrier, which may be too easy, the precursor alone first goes on depositing at 50 °C in rev-vdW-DF2. Only bare C atoms and chains become graphite, so any other fragments can jam the face, and delay that by over 100 K. Each functional takes free Co(Me-amd)2 at its own lowest spin, with 1 unpaired electron in rev-vdW-DF2, but 3 in r²SCAN+rVV10. On the face they all began from rev-vdW-DF2's spin, so one that favours another may bind it too weakly, by up to several tenths of an eV.", "rev-vdW-DF2": 0.0, "r²SCAN+rVV10": 0.0, "optB88-vdW": 0.0, "RPBE": 0.0}], "agreement": {"margin": 25.0, "all methods but RPBE": {"on_each_member's_sign": {"agree": 0, "disagree": 0, "too_close_to_tell": 12}, "on_each_pair's_order": {"agree": 0, "disagree": 0, "too_close_to_tell": 66}}, "all methods": {"on_each_member's_sign": {"agree": 0, "disagree": 0, "too_close_to_tell": 12}, "on_each_pair's_order": {"agree": 0, "disagree": 0, "too_close_to_tell": 66}}, "r²SCAN+rVV10 against rev-vdW-DF2": {"on_each_member's_sign": {"agree": 0, "disagree": 0, "too_close_to_tell": 12}, "on_each_pair's_order": {"agree": 0, "disagree": 0, "too_close_to_tell": 66}, "mean_difference": 0.0, "mean_absolute_difference_as_percent_of_the_mean_size": null, "mean_absolute_difference_in_changes_between_members_as_percent_of_their_mean_size": null}, "optB88-vdW against rev-vdW-DF2": {"on_each_member's_sign": {"agree": 0, "disagree": 0, "too_close_to_tell": 12}, "on_each_pair's_order": {"agree": 0, "disagree": 0, "too_close_to_tell": 66}, "mean_difference": 0.0, "mean_absolute_difference_as_percent_of_the_mean_size": null, "mean_absolute_difference_in_changes_between_members_as_percent_of_their_mean_size": null}, "RPBE against rev-vdW-DF2": {"on_each_member's_sign": {"agree": 0, "disagree": 0, "too_close_to_tell": 12}, "on_each_pair's_order": {"agree": 0, "disagree": 0, "too_close_to_tell": 66}, "mean_difference": 0.0, "mean_absolute_difference_as_percent_of_the_mean_size": null, "mean_absolute_difference_in_changes_between_members_as_percent_of_their_mean_size": null}}}]}